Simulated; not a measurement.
{"formula": "Ba2Cu3Al5", "space_group": "Ibam", "property": "Bader charges", "method": {"name": "r²SCAN, with Bader's analysis of the density", "program": "our DFT code", "known_error": "In our tests on over 100 crystals, our DFT code's and VASP's mean charges of an element differed by 0.01 e in the median, and by about 0.3 e at most, in perchlorates, where our DFT code's match a calculation with all the electrons."}, "notes": ["Sites are numbered by element in the order of the structure's list, and are given only where an element's atoms differ by 0.05 e or more.", "A Bader charge is not an oxidation state: in a salt it's usually smaller, and in an alloy it also counts how the atoms share the space.", "Our own script averages the atoms' charges, and gives any maximum of the density on a bond between two like atoms of a non-metal or metalloid to those atoms.", "Electrons between the atoms, as in an electride, count as an atom's unless the density has a maximum there."], "values": {"mean_charges_e": {"Ba": 1.18, "Cu": -1.37, "Al": 0.35}, "charges_of_unlike_sites_e": {"Cu1": -1.11, "Cu2": -1.5, "Al1": 0.83, "Al2": 0.37, "Al3": 0.1}, "mean_basin_volumes_Å3": {"Ba": 26.0, "Cu": 24.4, "Al": 18.3}}, "structure": {"cell": {"a": 11.144, "b": 12.569, "c": 6.178}, "sites": [["Ba", "8j", 0.2412, 0.127, 0], ["Cu", "4a", 0, 0, 0.25], ["Cu", "8j", 0.1286, 0.3825, 0], ["Al", "4b", 0.5, 0, 0.25], ["Al", "8g", 0, 0.2717, 0.25], ["Al", "8j", 0.1127, 0.8765, 0]], "relaxed_in": "r²SCAN", "starting_structure": "a guess, made by putting other elements into a known structure and scaling its cell"}, "ground_state": {"method": "r²SCAN", "program": "our DFT code", "energy_above_hull_meV_per_atom": 142, "magnetic_order": "none"}, "run_times": {"this_property": ["Our DFT code, r²SCAN single point with Bader charges (20 atoms, 256 k-points): 21 s on 16 vCPUs (Intel Xeon)."]}}